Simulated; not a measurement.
{"formula": "LaGdIn6", "space_group": "P4/mmm", "property": "orbital make-up of the electronic states", "method": {"name": "r²SCAN, with Löwdin's projections of the states", "program": "our DFT code", "known_error": "In our tests on 61 crystals, our DFT code and VASP agreed within 0.05 eV on a centre and 1 point on a share nine times in ten, but another choice of orbitals often changes a share by 10 to 60% of itself, and typically moves a centre by 0.1 eV, or by 0.3 for an early metal's d and 0.7 for a metal's p."}, "notes": ["Our DFT code projects the states on free atoms' orbitals, made orthogonal by Löwdin's method, and our own script averages over energy, so counts and shares are approximate.", "A shell's centre is the mean energy of the middle 80% of its filled states, over all its element's atoms, and its marks are the means around their 10% and 90% points. Its count includes its share of the bonds, so a formally empty shell has one too.", "r²SCAN puts Gd's filled 4f states about 3 eV too high, and its empty ones too low.", "Energies are from the Fermi level, and states are counted down to −12 eV, or −17 for La 5d, Gd 5d, In 5s and In 5p. A shell may have gaps between its marks, so its centre is a mean and needn't be a level. Weight in a distant band can pull a mark far out, and the centre too.", "Densities of states are of both spins, and are converged to about 5%, except beside narrow peaks and in dips. Those at the Fermi level are averaged over about 0.1 eV, so beside a steep edge they take in its tail.", "The rest of the states lies in shells that aren't named, such as most elements' outer s, or in no orbital, as between the atoms. Most metals' empty p shells aren't projected on, so their neighbours' counts and shares take in part of that weight.", "The d shells of La and Gd are wide enough to take in part of the neighbours' states, so their weight in the filled states and at the Fermi level can be too high.", "The f shell of La is empty in the free atom, so its count is mixed in from other states, and its weight in the filled states and at the Fermi level depends much on the projection.", "These states are calculated without spin–orbit coupling, which would split Gd 4f and In 5p.", "The remaining notes are on the crystal's structure and ground state.", "r²SCAN can choose the wrong magnetic order in a metal."], "structure": {"cell": {"a": 4.705, "c": 9.384}, "sites": [["La", "1a", 0, 0, 0], ["Gd", "1b", 0, 0, 0.5], ["In", "1c", 0.5, 0.5, 0], ["In", "1d", 0.5, 0.5, 0.5], ["In", "4i", 0, 0.5, 0.2567]], "relaxed_in": "r²SCAN", "starting_structure": "a guess, made by putting other elements into another crystal's structure, and relaxing or resizing it with learned potentials"}, "values": {"filled_shells": {"La 5d": {"electrons_per_atom": 2.5, "centre_eV": -2.12, "lower_mark_eV": -5.7, "upper_mark_eV": -0.4}, "La 4f": {"electrons_per_atom": 0.1, "centre_eV": -1.13, "lower_mark_eV": -3.8, "upper_mark_eV": -0.1}, "Gd 5d": {"electrons_per_atom": 2.4, "centre_eV": -2.11, "lower_mark_eV": -5.8, "upper_mark_eV": -0.3}, "Gd 4f": {"electrons_per_atom": 7.0, "centre_eV": -5.59, "lower_mark_eV": -5.6, "upper_mark_eV": -5.5}, "In 5s": {"electrons_per_atom": 1.1, "centre_eV": -5.25, "lower_mark_eV": -7.9, "upper_mark_eV": -2.1}, "In 5p": {"electrons_per_atom": 1.8, "centre_eV": -2.73, "lower_mark_eV": -6.8, "upper_mark_eV": -0.6}}, "states_at_the_fermi_level_per_eV_per_atom": 0.52, "mean_states_per_eV_per_atom_in_ranges_from_the_fermi_level": {"−1.5 to 0 eV": 0.57, "−0.3 to 0 eV": 0.52, "0 to 0.3 eV": 0.38, "0 to 1.5 eV": 0.68}, "shares_at_the_fermi_level_percent": {"In 5p": 45, "In 5s": 16, "Gd 5d": 16, "La 5d": 14, "La 4f": 4, "Gd 4f": 2, "the rest": 3}, "states_at_the_fermi_level_per_eV_per_atom_of_its_element": {"La 5d": 0.6, "La 4f": 0.16, "Gd 5d": 0.66, "Gd 4f": 0.076, "In 5s": 0.11, "In 5p": 0.31}}, "ground_state": {"method": "r²SCAN", "program": "our DFT code", "energy_above_hull_meV_per_atom": 6, "magnetic_order": "antiferromagnetic"}, "notes_on_the_results": {"notes": ["Within 1.5 eV of the Fermi level the density of states, per eV and atom and averaged over about 0.1 eV, is highest (2.88) at the upper end of that range. Within 1.5 eV of the Fermi level it is lowest (0.36) at +0.25 eV."]}, "run_times": {"this_property": ["Our DFT code, r²SCAN single point with density of states (16 atoms, 128 k-points, 686-point k-mesh for the density of states, spin-polarised): 2.5 min on 16 vCPUs (Intel Xeon)."]}}